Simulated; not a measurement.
{"formula": "KNaCmNbO5", "space_group": "P4/nmm", "property": "Bader charges", "method": {"name": "r²SCAN, with Bader's analysis of the density", "program": "our DFT code", "known_error": "In our tests on over 100 crystals, our DFT code's and VASP's mean charges of an element differed by 0.01 e in the median, and by about 0.3 e at most, in perchlorates, where our DFT code's match a calculation with all the electrons."}, "notes": ["Sites are numbered by element in the order of the structure's list, and are given only where an element's atoms differ by 0.05 e or more.", "A Bader charge is not an oxidation state: in a salt it's usually smaller, and in an alloy it also counts how the atoms share the space.", "Our own script averages the atoms' charges, and gives any maximum of the density on a bond between two like atoms of a non-metal or metalloid to those atoms.", "The values leave out spin–orbit coupling.", "The remaining notes are on the crystal's structure and ground state.", "Nearly all the compounds of Cm from which the hull is built are copies of like elements' compounds, so a missing competing phase is likelier than usual.", "The gap in r²SCAN is typically 20 to 30% too narrow, by our tests.", "With spin–orbit coupling a gap in r²SCAN is usually too narrow, so it needn't be nearer the real one than the gap without.", "r²SCAN can choose the wrong magnetic order, or give one to a crystal that really has none."], "structure": {"origin_choice": 2, "cell": {"a": 5.719, "c": 8.229}, "sites": [["K", "2a", 0.75, 0.25, 0], ["Na", "2c", 0.25, 0.25, 0.2421], ["Cm", "2b", 0.75, 0.25, 0.5], ["Nb", "2c", 0.25, 0.25, 0.743], ["O", "2c", 0.25, 0.25, 0.9664], ["O", "8j", 0.0194, 0.0194, 0.6715]], "relaxed_in": "r²SCAN", "starting_structure": "a guess, made by putting other elements into another crystal's structure, with its cell estimated from like compounds, by learned potentials and a fit to DFT's volumes"}, "values": {"mean_charges_e": {"K": 0.85, "Na": 0.87, "Cm": 2.15, "Nb": 2.7, "O": -1.32}, "charges_of_unlike_sites_e": {"O1": -1.27, "O2": -1.33}, "mean_basin_volumes_Å3": {"K": 20.1, "Na": 8.1, "Cm": 16.9, "Nb": 10.3, "O": 15.9}}, "ground_state": {"method": "r²SCAN", "program": "our DFT code", "energy_above_hull_meV_per_atom": 0, "magnetic_order": "antiferromagnetic"}, "run_times": {"this_property": ["Our DFT code, r²SCAN single point with Bader charges (18 atoms, 150 k-points, spin-polarised): 61 s on 4 vCPUs (AMD EPYC)."]}}